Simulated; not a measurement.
{"material": "C2/c ZnSiO₃(100) on R-3 ZnTiO₃(0001)", "family": "junctions of semiconductors and insulators", "design": {"substrate": "ZnTiO3", "film": "ZnSiO3", "fit": 1}, "method": "One abrupt interface between two stoichiometric slabs in vacuum, at 0 K, with the film strained to the substrate. Indices are on the axes of each space group's standard setting. Each crystal was relaxed beforehand in r²SCAN+rVV10 in VASP. The learned potential PET-MAD ranked its faces and endings, and with D3 chose the arrangement, and but for magnetic metals and some other magnets set the film's thinning and inner displacements and each slab's far face, which DFT holds as they are. r²SCAN+rVV10 in our DFT code (PAW, 480 eV, dipole correction) relaxed up to 6 Å on each side of the interface, and the same atoms of each slab alone, for up to three pairs of endings. The values are those of the pair with the highest work of separation less the cost of its two cuts, which is the potential's. That pair's bare film is then compared, by its shape, with a table, made once beforehand, of the substrates that this library's calculations relaxed for the same cut of its face. Here the most like of them lies clearly above the lowest in a cell that tiles this one, of those with no more paired anions. So the film is also started from that lowest slab, strained to fit, and relaxed and run in the same way as the search's. It ends 0.08 J/m² lower, so the work of separation, the film's bare levels and the dipole are that film's. The field that carries the film's band edges to the interface in the joined cell is still fitted with the search's own film. Band edges are those of the unstrained bulk crystals in HSE06, plus any spin–orbit shift, lined up by the atoms' potentials in each slab's middle, and followed to the interface along any field there. The spin–orbit shifts of ZnTiO₃ and ZnSiO₃ are from r²SCAN in VASP.", "check_against_measurements": {"summary": "The valence offsets were compared with published measurements on 103 pairs, whatever face was measured, and the conduction offsets on 40, many of them derived from measured gaps. They were 0.91 and 0.93 eV off (root mean square). Half of the valence offsets were within 0.38 eV, but 19 missed by over 1 eV, and the worst by 3.9 eV. Sorted afterwards, those with a face that is said to be made neutral by a partly filled plane, or with a warning of a field, did no better than predicting no change, and those with a gap of over 6 eV were about 1.2 eV off. The work and the dipole are unchecked. About a fifth of the library was added after this comparison: most of its magnets, ordered alloys and semimetals, every crystal of over 24 atoms, and those with Pr, Nd or a noble gas.", "properties": {"valence offset": {"bar": "missed, with a mean error in a change of 0.92 eV, against a bar of 0.35 and 1.76 for predicting no change", "least_change_taken_as_resolved": "0.95 eV"}, "conduction offset": {"bar": "missed, with a mean error in a change of 0.70 eV, against a bar of 0.35 and 1.42 for predicting no change", "least_change_taken_as_resolved": "0.95 eV"}}}, "known_limit": "Our DFT code often warns that a k-mesh, which is shifted off Γ, lacks the crystal's symmetry. For 107 bulk crystals with that warning, the HSE06 gaps were within 0.1 eV of VASP's. Its effect on the slabs is untested.", "warnings": ["Nothing tests how far the two crystals would react in time, or whether this interface could be grown. Other faces, endings or oxygen contents can give very different values."], "caution": "Some of these results are doubtful; see the notes after them.", "substrate": {"formula": "ZnTiO3", "space_group": "R-3", "lattice_lengths_A": [5.069, 5.069, 13.822], "face": "(0001)", "cells_in_the_ending": 1, "outer_planes_before_relaxing": "Zn, O₃ at 0.8 Å, Ti at 1.6 Å, Ti at 2.2 Å", "on_the_relaxed_bare_face": "each element's outermost atom lies at a depth of 0.0 Å for Zn, 0.2 Å for O and 1.1 Å for Ti", "hse06_gap_eV": 4.74, "r2scan_rvv10_gap_without_spin_orbit_coupling_eV": 3.45, "spin_orbit_coupling_included": true, "bare_ionisation_energy_eV": 7.41, "bare_electron_affinity_eV": 2.67}, "film": {"formula": "ZnSiO3", "space_group": "C2/c", "lattice_lengths_A": [9.714, 9.108, 5.284], "face": "(100)", "cells_in_the_ending": 1, "outer_planes_before_relaxing": "Zn₂, O₆ at 1.2 Å, Si₂ at 1.8 Å, Si₂ at 2.8 Å (the cut goes through a plane of Zn₄, and leaves it partly filled, with Zn₂)", "on_the_relaxed_bare_face": "each element's outermost atom lies at a depth of 0.0 Å for Zn, 0.3 Å for O and 1.1 Å for Si", "note": "The lattice lengths are the unstrained crystal's, and the bare levels the strained film's.", "hse06_gap_eV": 5.55, "r2scan_rvv10_gap_without_spin_orbit_coupling_eV": 4.15, "spin_orbit_coupling_included": true, "bare_ionisation_energy_eV": 7.3, "bare_electron_affinity_eV": 1.75}, "fit": "1 cell of ZnSiO₃(100) on 2 of ZnTiO₃(0001), with [001] along [1-210], in 44.5 Å² and 160 atoms; the film is strained by −3.6% and −4.0% in the plane and +3.3% along its normal", "values": {"valence_offset_eV": -0.32, "conduction_offset_eV": 0.49, "work_of_separation_J_per_m2": 2.03, "shortest_distance_across_A": 1.91, "interface_dipole_eV": -0.43, "alignment": "straddling (type I), with the lower conduction edge in ZnTiO₃ and the higher valence edge in ZnTiO₃"}, "standard_errors": {}, "definitions": {"valence_offset_eV": "The film's valence edge less the substrate's.", "conduction_offset_eV": "The film's conduction edge less the substrate's.", "work_of_separation_J_per_m2": "The energy to part the interface into two relaxed slabs, with the film still strained.", "shortest_distance_across_A": "The shortest distance between an atom of the substrate and one of the film.", "interface_dipole_eV": "How far joining raises the film's levels against the substrate's, from where a common vacuum level puts them."}, "search": ["the learned potential PET-MAD, with D3's dispersion, relaxed 32 placings, and has a work of separation of 2.12 J/m² for this one, against its own bare slabs", "ZnTiO₃ ends, before relaxing and in one cell of its face, in Zn, O₃ at 0.8 Å, Ti at 1.6 Å, Ti at 2.2 Å", "ZnSiO₃ ends, before relaxing and in one cell of its face, in Zn₂, O₆ at 1.2 Å, Si₂ at 1.8 Å, Si₂ at 2.8 Å (the cut goes through a plane of Zn₄, and leaves it partly filled, with Zn₂)"], "other_endings": [], "bonding": "shortest distance across 1.91 Å (O–Zn, the film's atom first); contacts within 1.17 times their covalent radii and 0.7 Å of both atoms' shortest: O–Zn 9.0 per nm² at 1.91–2.04 Å, Zn–O 11.2 per nm² at 1.98–2.15 Å", "structure": {"cell_A": [[5.069, 0.0, 0.0], [0.0, 8.78, 0.0], [0.0, 0.0, 50.4]], "symbols": "Zn O O O Ti Ti O O O Zn Zn O O O Ti Ti O O O Zn Zn O O O Ti Ti O O O Zn Zn O O O Ti Ti O O O Zn Zn O O O Ti Ti O O O Zn Zn O O O Ti Ti O O O Zn Zn O O O Ti Ti O O O Zn Zn O O O Ti Ti O O O Zn Zn Zn O O O O O O Si Si Si Si O O O O O O Zn Zn Zn Zn O O O O O O Si Si Si Si O O O O O O Zn Zn Zn Zn O O O O O O Si Si Si Si O O O O O O Zn Zn Zn Zn O O O O O O Si Si Si Si O O O O O O Zn Zn", "substrate_atoms": 80, "positions_from_the_learned_potential_A": [[5.07, 8.78, 7.48], [3.21, 0.05, 7.71], [3.42, 2.76, 7.71], [0.97, 1.58, 7.71], [5.07, 2.92, 8.54], [2.53, 1.46, 9.02], [4.35, 4.33, 9.89], [4.21, 1.6, 9.89], [1.57, 2.84, 9.89], [5.07, 8.78, 10.75], [5.07, 2.93, 11.47], [3.23, 3.0, 12.31], [0.85, 1.3, 12.31], [3.52, 0.09, 12.31], [2.53, 1.46, 13.13], [5.07, 0.0, 13.69], [1.83, 2.85, 14.51], [1.68, 0.16, 14.51], [4.09, 1.38, 14.51], [-0.0, 2.93, 15.34], [2.53, 1.46, 16.09], [0.7, 1.54, 16.92], [0.85, 4.23, 16.92], [3.52, 3.01, 16.92], [-0.0, 0.0, 17.74], [-0.0, 2.93, 18.3], [4.37, 1.39, 19.11], [1.68, 3.09, 19.11], [4.09, 4.3, 19.11], [2.54, 1.46, 19.87], [5.06, 8.74, 20.73], [3.21, 0.08, 21.52], [3.39, 2.8, 21.51], [0.92, 1.57, 21.51], [5.05, 2.96, 22.38], [2.51, 1.45, 22.72], [4.35, 4.34, 23.73], [4.13, 1.6, 23.77], [1.57, 2.83, 23.73], [2.71, 1.28, 25.38], [2.53, 4.39, 7.48], [0.68, 4.44, 7.71], [0.88, 7.15, 7.71], [3.5, 5.97, 7.71], [2.53, 7.31, 8.54], [5.07, 5.85, 9.02], [1.82, 8.72, 9.89], [1.67, 5.99, 9.89], [4.11, 7.23, 9.89], [2.53, 4.39, 10.75], [2.53, 7.32, 11.47], [0.7, 7.39, 12.31], [3.39, 5.69, 12.31], [0.98, 4.48, 12.31], [5.07, 5.85, 13.13], [2.53, 4.39, 13.69], [4.37, 7.24, 14.51], [4.22, 4.55, 14.51], [1.55, 5.77, 14.51], [2.53, 7.32, 15.34], [5.07, 5.85, 16.09], [3.23, 5.93, 16.92], [3.39, 8.62, 16.92], [0.98, 7.4, 16.92], [2.53, 4.39, 17.74], [2.53, 7.32, 18.3], [1.83, 5.78, 19.11], [4.22, 7.48, 19.11], [1.55, 8.69, 19.11], [5.07, 5.86, 19.94], [2.53, 4.43, 20.71], [0.69, 4.43, 21.51], [0.9, 7.16, 21.54], [3.52, 5.97, 21.53], [2.56, 7.28, 22.49], [0.03, 5.88, 22.88], [1.82, 0.03, 23.74], [1.71, 5.97, 23.66], [4.18, 7.25, 23.66], [2.58, 4.47, 24.65], [3.25, 1.31, 42.92], [3.26, 4.55, 42.68], [2.35, 8.56, 42.58], [0.02, 4.56, 42.62], [5.02, 1.42, 42.36], [2.41, 2.94, 42.31], [4.55, 7.06, 42.25], [2.08, 6.06, 42.28], [3.02, 7.39, 41.79], [0.48, 5.85, 41.81], [5.03, 1.39, 40.78], [2.44, 2.89, 40.67], [3.44, 1.65, 40.23], [0.9, 2.65, 40.18], [2.97, 7.35, 40.15], [0.48, 5.79, 40.17], [0.51, 0.1, 40.01], [3.06, 4.25, 40.09], [2.09, 5.74, 38.94], [4.63, 7.43, 38.97], [2.12, 0.03, 38.99], [4.67, 4.33, 39.02], [1.1, 4.32, 37.8], [3.64, 0.01, 37.8], [3.74, 5.78, 37.81], [1.21, 7.34, 37.81], [2.95, 2.52, 37.61], [0.41, 1.82, 37.61], [1.47, 2.94, 37.08], [4.0, 1.39, 37.08], [3.7, 5.78, 36.19], [1.16, 7.34, 36.18], [2.22, 6.21, 35.66], [4.76, 6.91, 35.66], [1.42, 2.95, 35.45], [3.96, 1.39, 35.45], [4.06, 4.4, 35.46], [1.53, 8.72, 35.46], [0.48, 1.28, 34.29], [3.01, 3.06, 34.29], [0.48, 4.36, 34.29], [3.01, 8.76, 34.29], [4.5, 8.71, 33.12], [1.96, 4.4, 33.12], [2.07, 1.39, 33.12], [4.61, 2.95, 33.12], [1.28, 6.91, 32.92], [3.81, 6.21, 32.92], [4.87, 7.33, 32.39], [2.33, 5.78, 32.39], [2.02, 1.39, 31.5], [4.56, 2.95, 31.5], [0.55, 1.82, 30.97], [3.08, 2.52, 30.97], [4.87, 7.34, 30.77], [2.33, 5.78, 30.77], [2.44, 0.02, 30.78], [4.97, 4.32, 30.78], [3.99, 5.72, 29.61], [1.46, 7.4, 29.61], [3.97, 0.01, 29.63], [1.43, 4.33, 29.64], [2.98, 4.29, 28.54], [0.46, 0.06, 28.54], [0.59, 5.78, 28.45], [3.13, 7.33, 28.46], [4.97, 2.6, 28.22], [2.44, 1.75, 28.21], [3.44, 2.98, 27.76], [0.9, 1.38, 27.76], [0.61, 5.8, 26.82], [3.15, 7.29, 26.83], [4.14, 6.07, 26.34], [1.6, 7.02, 26.35], [3.44, 3.02, 26.13], [0.9, 1.33, 26.13], [1.16, 4.47, 26.1], [3.72, 8.62, 26.14], [0.14, 3.04, 25.22], [0.04, 8.7, 24.64]], "relaxed_positions_A": [[5.07, 8.78, 7.48], [3.21, 0.05, 7.71], [3.42, 2.76, 7.71], [0.97, 1.58, 7.71], [5.07, 2.92, 8.54], [2.53, 1.46, 9.02], [4.35, 4.33, 9.89], [4.21, 1.6, 9.89], [1.57, 2.84, 9.89], [5.07, 8.78, 10.75], [5.07, 2.93, 11.47], [3.23, 3.0, 12.31], [0.85, 1.3, 12.31], [3.52, 0.09, 12.31], [2.53, 1.46, 13.13], [5.07, 0.0, 13.69], [1.83, 2.85, 14.51], [1.68, 0.16, 14.51], [4.09, 1.38, 14.51], [0.0, 2.93, 15.34], [2.53, 1.46, 16.09], [0.7, 1.54, 16.92], [0.85, 4.23, 16.92], [3.52, 3.01, 16.92], [0.0, 0.0, 17.74], [0.0, 2.93, 18.3], [4.37, 1.39, 19.11], [1.68, 3.09, 19.11], [4.09, 4.3, 19.11], [2.54, 1.46, 19.87], [5.06, 8.74, 20.73], [3.21, 0.08, 21.52], [3.39, 2.79, 21.51], [0.93, 1.57, 21.52], [5.05, 2.96, 22.37], [2.51, 1.45, 22.72], [4.35, 4.34, 23.73], [4.13, 1.6, 23.78], [1.57, 2.83, 23.73], [2.71, 1.27, 25.38], [2.53, 4.39, 7.48], [0.68, 4.44, 7.71], [0.88, 7.15, 7.71], [3.5, 5.97, 7.71], [2.53, 7.31, 8.54], [5.07, 5.85, 9.02], [1.82, 8.72, 9.89], [1.67, 5.99, 9.89], [4.11, 7.23, 9.89], [2.53, 4.39, 10.75], [2.53, 7.32, 11.47], [0.7, 7.39, 12.31], [3.39, 5.69, 12.31], [0.98, 4.48, 12.31], [5.07, 5.85, 13.13], [2.53, 4.39, 13.69], [4.37, 7.24, 14.51], [4.22, 4.55, 14.51], [1.55, 5.77, 14.51], [2.53, 7.32, 15.34], [5.07, 5.85, 16.09], [3.23, 5.93, 16.92], [3.39, 8.62, 16.92], [0.98, 7.4, 16.92], [2.53, 4.39, 17.74], [2.53, 7.32, 18.3], [1.83, 5.78, 19.11], [4.22, 7.48, 19.11], [1.55, 8.69, 19.11], [5.07, 5.86, 19.95], [2.54, 4.43, 20.71], [0.69, 4.43, 21.51], [0.9, 7.16, 21.54], [3.53, 5.97, 21.53], [2.56, 7.28, 22.49], [0.03, 5.89, 22.88], [1.82, 0.03, 23.75], [1.71, 5.97, 23.66], [4.18, 7.26, 23.65], [2.58, 4.46, 24.65], [3.25, 1.31, 42.92], [3.26, 4.55, 42.68], [2.34, 8.56, 42.59], [0.01, 4.56, 42.63], [5.01, 1.42, 42.36], [2.41, 2.94, 42.31], [4.54, 7.06, 42.25], [2.07, 6.06, 42.28], [3.01, 7.39, 41.79], [0.48, 5.85, 41.82], [5.02, 1.39, 40.78], [2.43, 2.89, 40.68], [3.44, 1.65, 40.24], [0.89, 2.65, 40.18], [2.97, 7.35, 40.16], [0.47, 5.79, 40.18], [0.51, 0.1, 40.02], [3.05, 4.25, 40.09], [2.09, 5.74, 38.95], [4.62, 7.43, 38.98], [2.12, 0.03, 38.99], [4.67, 4.33, 39.03], [1.1, 4.32, 37.81], [3.63, 0.01, 37.81], [3.74, 5.78, 37.81], [1.2, 7.34, 37.81], [2.94, 2.52, 37.61], [0.41, 1.82, 37.61], [1.46, 2.94, 37.08], [4.0, 1.39, 37.08], [3.69, 5.78, 36.19], [1.16, 7.33, 36.19], [2.22, 6.21, 35.66], [4.75, 6.91, 35.66], [1.42, 2.95, 35.46], [3.95, 1.39, 35.46], [4.06, 4.4, 35.46], [1.52, 8.71, 35.46], [0.47, 1.28, 34.29], [3.01, 3.06, 34.29], [0.47, 4.36, 34.29], [3.01, 8.76, 34.29], [4.5, 8.71, 33.12], [1.96, 4.4, 33.12], [2.07, 1.39, 33.13], [4.6, 2.95, 33.13], [1.27, 6.91, 32.93], [3.81, 6.21, 32.93], [4.86, 7.33, 32.4], [2.33, 5.78, 32.4], [2.02, 1.39, 31.51], [4.56, 2.94, 31.5], [0.54, 1.82, 30.98], [3.08, 2.52, 30.98], [4.87, 7.34, 30.77], [2.33, 5.78, 30.78], [2.44, 0.02, 30.79], [4.97, 4.32, 30.79], [3.99, 5.71, 29.62], [1.46, 7.41, 29.61], [3.96, 0.01, 29.63], [1.43, 4.33, 29.64], [2.99, 4.29, 28.54], [0.46, 0.06, 28.54], [0.59, 5.77, 28.46], [3.13, 7.33, 28.46], [4.98, 2.6, 28.23], [2.44, 1.75, 28.22], [3.45, 2.98, 27.77], [0.9, 1.38, 27.77], [0.62, 5.79, 26.83], [3.15, 7.29, 26.83], [4.14, 6.07, 26.34], [1.61, 7.02, 26.35], [3.45, 3.02, 26.14], [0.9, 1.34, 26.14], [1.16, 4.46, 26.11], [3.72, 8.63, 26.14], [0.14, 3.05, 25.22], [0.04, 8.7, 24.65]], "largest_force_eV_per_A": 0.023}, "notes_on_the_results": {"warnings": ["ZnSiO₃'s bare levels, and so the dipole, are those of its partly filled plane, and may be far from a real surface's. So may the line-up, where the crystals hardly bond.", "The joined cell has rearranged, moving an atom of Zn in ZnTiO₃ by 2.8 Å, and another search could end elsewhere.", "Alone, the slab of ZnSiO₃ has rearranged, moving an atom of Zn by 2.5 Å. Its bare levels are that slab's, and the work is measured against it.", "The joined cell is the search's own, and wasn't started again from the lower bare film, so it may not be the lowest. A lower one would have a higher work, and could have another line-up and dipole.", "The comparison with measurements had each search's own bare slabs and joined cell, so it doesn't test a work that is found this way."]}, "run_times": ["structure search with the learned potential PET-MAD and D3 (160 atoms): 384 s on 16 vCPUs (AMD EPYC).", "r²SCAN+rVV10 potentials and edges of a bulk crystal in our DFT code, 2 runs (10 to 20 atoms): 7 to 10 s each on 16 vCPUs (AMD EPYC).", "HSE06 band edges of a bulk crystal in our DFT code, 2 runs (10 to 20 atoms): 10 to 13 s each on 16 vCPUs (AMD EPYC).", "r²SCAN+rVV10 relaxation of a slab in our DFT code, 3 runs (80 to 160 atoms): 40 to 137 s each on 16 vCPUs (AMD EPYC).", "r²SCAN+rVV10 single point of a slab in our DFT code, 3 runs (80 to 160 atoms): 58 to 243 s each on 16 vCPUs (AMD EPYC, Intel Xeon).", "r²SCAN+rVV10 relaxation of the film that starts from the table's slab in our DFT code (80 atoms): 259 s on 16 vCPUs (Intel Xeon).", "r²SCAN+rVV10 single point of the film that starts from the table's slab in our DFT code (80 atoms): 180 s on 16 vCPUs (Intel Xeon).", "HSE06 band edges of ZnTiO₃, at listed points and over the zone, in our DFT code (10 atoms): 15 s on 16 vCPUs (AMD EPYC).", "HSE06 band edges of ZnSiO₃, at listed points and over the zone, in our DFT code (20 atoms): 12 s on 16 vCPUs (AMD EPYC)."]}